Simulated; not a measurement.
{"material": "Pn-3m SiC₂N₄(110) on Fm-3m CaF₂(110)", "family": "junctions of semiconductors and insulators", "design": {"substrate": "CaF2", "film": "SiC2N4", "fit": 1}, "method": "One abrupt interface between two stoichiometric slabs in vacuum, at 0 K, with the film strained to the substrate. Indices are on the axes of each space group's standard setting. Each crystal was relaxed beforehand in r²SCAN+rVV10 in VASP. The learned potential PET-MAD ranked its faces and endings, and with D3 chose the arrangement, and but for magnetic metals and some other magnets set the film's thinning and inner displacements and each slab's far face, which DFT holds as they are. r²SCAN+rVV10 in our DFT code (PAW, 480 eV, dipole correction) relaxed up to 6 Å on each side of the interface, and the same atoms of each slab alone, for up to three pairs of endings. The values are those of the pair with the highest work of separation less the cost of its two cuts, which is the potential's less what the bare slabs gain in DFT. That pair's bare substrate is then looked up in a table, made once beforehand, of the slabs that this library's calculations relaxed for the same cut of that face. The lowest in the same cell and on the same k-mesh is taken, unless one on another mesh, or in a smaller cell that tiles this one, is clearly lower. Any with more paired anions is passed over. Here that gives none that is over 0.05 J/m² lower than the search's own. The bare film is the search's own, and may not be its lowest. The film is then joined to the relaxed bare substrate again, as it is wherever under 0.5 J/m² of work is left. On that build the new cell ends 0.47 J/m² below the first, so it's reported, and its positions from the learned potential are that placing's. The single points of both bare slabs are then that build's too, as are the bulk runs that line the slabs up. HSE06's edges are from an earlier build, and keep the places that they have there against the middle of r²SCAN+rVV10's gap. Band edges are those of the unstrained bulk crystals in HSE06, plus any spin–orbit shift, lined up by the atoms' potentials in each slab's middle, and followed to the interface along any field there.", "check_against_measurements": {"summary": "The valence offsets were compared with published measurements on 103 pairs, whatever face was measured, and the conduction offsets on 40, many of them derived from measured gaps. They were 0.91 and 0.93 eV off (root mean square). Half of the valence offsets were within 0.38 eV, but 19 missed by over 1 eV, and the worst by 3.9 eV. Sorted afterwards, those with a face that is said to be made neutral by a partly filled plane, or with a warning of a field, did no better than predicting no change, and those with a gap of over 6 eV were about 1.2 eV off. The work and the dipole are unchecked. About a fifth of the library was added after this comparison: most of its magnets, ordered alloys and semimetals, every crystal of over 24 atoms, and those with Pr, Nd or a noble gas.", "properties": {"valence offset": {"bar": "missed, with a mean error in a change of 0.92 eV, against a bar of 0.35 and 1.76 for predicting no change", "least_change_taken_as_resolved": "0.95 eV"}, "conduction offset": {"bar": "missed, with a mean error in a change of 0.70 eV, against a bar of 0.35 and 1.42 for predicting no change", "least_change_taken_as_resolved": "0.95 eV"}}}, "known_limit": "Our DFT code often warns that a k-mesh, which is shifted off Γ, lacks the crystal's symmetry. For 107 bulk crystals with that warning, the HSE06 gaps were within 0.1 eV of VASP's. Its effect on the slabs is untested.", "warnings": ["Nothing tests how far the two crystals would react in time, or whether this interface could be grown. Other faces, endings or oxygen contents can give very different values."], "caution": "Some of these results are doubtful; see the notes after them.", "substrate": {"formula": "CaF2", "space_group": "Fm-3m", "lattice_lengths_A": [5.427, 5.427, 5.427], "face": "(110)", "cells_in_the_ending": 1, "outer_planes_before_relaxing": "CaF₂, CaF₂ at 1.9 Å", "on_the_relaxed_bare_face": "each element's outermost atom lies at a depth of 0.0 Å for F and 0.2 Å for Ca", "hse06_gap_eV": 9.49, "r2scan_rvv10_gap_without_spin_orbit_coupling_eV": 7.94, "spin_orbit_coupling_included": false, "bare_ionisation_energy_eV": 8.74, "bare_electron_affinity_eV": -0.75}, "film": {"formula": "SiC2N4", "space_group": "Pn-3m", "lattice_lengths_A": [6.639, 6.639, 6.639], "face": "(110)", "cells_in_the_ending": 1, "outer_planes_before_relaxing": "N, C at 1.0 Å, N at 2.0 Å (the cut goes through a plane of N₂, and leaves it partly filled, with N)", "on_the_relaxed_bare_face": "each element's outermost atom lies at a depth of 0.0 Å for N, 0.0 Å for C and 0.6 Å for Si", "note": "The lattice lengths are the unstrained crystal's, and the bare levels the strained film's.", "hse06_gap_eV": 5.56, "r2scan_rvv10_gap_without_spin_orbit_coupling_eV": 4.79, "spin_orbit_coupling_included": false, "bare_ionisation_energy_eV": null, "bare_electron_affinity_eV": null}, "fit": "1 cell of SiC₂N₄(110) on 3 of CaF₂(110), with [001] along [1-1-2], in 62.5 Å² and 146 atoms; the film is strained by +0.1% and +0.1% in the plane and +0.4% along its normal", "values": {"valence_offset_eV": null, "conduction_offset_eV": null, "work_of_separation_J_per_m2": null, "shortest_distance_across_A": 2.75, "interface_dipole_eV": null, "alignment": null}, "standard_errors": {}, "definitions": {"valence_offset_eV": "The film's valence edge less the substrate's.", "conduction_offset_eV": "The film's conduction edge less the substrate's.", "work_of_separation_J_per_m2": "The energy to part the interface into two relaxed slabs, with the film still strained.", "shortest_distance_across_A": "The shortest distance between an atom of the substrate and one of the film.", "interface_dipole_eV": "How far joining raises the film's levels against the substrate's, from where a common vacuum level puts them."}, "search": ["CaF₂ ends, before relaxing and in one cell of its face, in CaF₂, CaF₂ at 1.9 Å", "SiC₂N₄ ends, before relaxing and in one cell of its face, in N, C at 1.0 Å, N at 2.0 Å (the cut goes through a plane of N₂, and leaves it partly filled, with N)"], "other_endings": [], "bonding": "shortest distance across 2.75 Å (N–Ca, the film's atom first); contacts within 1.17 times their covalent radii and 0.7 Å of both atoms' shortest: N–Ca 3.2 per nm² at 2.75–2.84 Å", "structure": {"cell_A": [[3.837, 5.427, 0.0], [-7.675, 5.427, 0.0], [0.0, 0.0, 50.4]], "symbols": "Ca F F Ca F F Ca F F Ca F F Ca F F Ca F F Ca F F Ca F F Ca F F Ca F F Ca F F Ca F F Ca F F Ca F F Ca F F Ca F F Ca F F Ca F F Ca F F Ca F F Ca F F Ca F F Ca F F Ca F F Ca F F Ca F F Ca F F Ca F F Ca F F Ca F F N C N Si Si C C N N N N N N C C N N Si Si C C N N N N N N C C N N Si Si C C N N N N N N C C N N Si Si C C N N N N N C N", "substrate_atoms": 90, "positions_from_the_learned_potential_A": [[-1.92, 8.14, 6.8], [-3.83, 9.43, 6.62], [-3.83, 6.85, 6.61], [-3.84, 5.43, 8.47], [-1.92, 6.78, 8.57], [-5.75, 4.08, 8.57], [-1.92, 8.14, 10.49], [-3.84, 9.5, 10.46], [-3.84, 6.78, 10.45], [-3.84, 5.43, 12.38], [-1.92, 6.78, 12.38], [-1.92, 9.5, 12.38], [-1.92, 8.14, 14.3], [-3.84, 9.5, 14.3], [-3.84, 6.78, 14.3], [-3.84, 5.43, 16.22], [-1.92, 6.78, 16.22], [-1.92, 9.5, 16.22], [-1.92, 8.14, 18.14], [-3.84, 9.5, 18.14], [-3.84, 6.78, 18.14], [-3.84, 5.43, 20.03], [-1.92, 6.78, 20.06], [-1.92, 9.49, 20.06], [-1.92, 8.14, 22.05], [-3.84, 9.49, 21.95], [-3.84, 6.79, 21.95], [-3.84, 5.43, 23.73], [-1.92, 6.72, 23.89], [-5.76, 4.13, 23.89], [-5.75, 8.14, 6.8], [0.0, 4.0, 6.62], [0.0, 1.43, 6.61], [-7.67, 5.43, 8.47], [-5.75, 6.78, 8.57], [1.92, 4.08, 8.57], [-5.76, 8.14, 10.49], [0.0, 4.07, 10.46], [0.0, 1.35, 10.45], [0.0, 0.0, 12.38], [-5.76, 6.78, 12.38], [1.92, 4.07, 12.38], [1.92, 2.71, 14.3], [-0.0, 4.07, 14.3], [0.0, 1.36, 14.3], [-7.67, 5.43, 16.22], [-5.76, 6.78, 16.22], [1.92, 4.07, 16.22], [-5.76, 8.14, 18.14], [-0.0, 4.07, 18.14], [0.0, 1.36, 18.14], [3.84, 5.43, 20.03], [-5.76, 6.78, 20.06], [1.92, 4.07, 20.06], [-5.76, 8.14, 22.05], [-0.0, 4.06, 21.95], [-0.0, 1.36, 21.95], [-3.84, 10.85, 23.73], [-5.76, 6.72, 23.89], [1.92, 4.13, 23.89], [-1.92, 2.71, 6.8], [-3.83, 4.0, 6.62], [0.0, 6.85, 6.61], [0.0, 5.43, 8.47], [1.92, 6.78, 8.57], [-1.92, 4.08, 8.57], [-1.92, 2.71, 10.49], [-3.84, 4.07, 10.46], [0.0, 6.78, 10.45], [0.0, 5.43, 12.38], [-1.92, 1.36, 12.38], [-1.92, 4.07, 12.38], [-1.92, 2.71, 14.3], [-3.84, 4.07, 14.3], [-0.0, 6.78, 14.3], [0.0, 5.43, 16.22], [-1.92, 1.36, 16.22], [-1.92, 4.07, 16.22], [-1.92, 2.71, 18.14], [-3.84, 4.07, 18.14], [-0.0, 6.78, 18.14], [-0.0, 5.43, 20.03], [-1.92, 1.36, 20.06], [-1.92, 4.07, 20.06], [-1.92, 2.71, 22.05], [-3.84, 4.06, 21.95], [-0.0, 6.79, 21.95], [-0.0, 5.43, 23.73], [1.92, 6.72, 23.89], [-1.92, 4.13, 23.89], [-6.63, 6.44, 43.79], [-6.17, 6.72, 42.74], [-5.7, 6.97, 41.59], [-5.05, 7.93, 40.47], [0.3, 7.36, 40.0], [1.2, 5.01, 40.58], [-2.19, 8.23, 40.37], [0.36, 5.91, 40.77], [1.97, 4.12, 40.44], [-0.98, 8.37, 40.08], [-3.34, 8.2, 40.58], [-2.21, 2.43, 39.11], [-5.22, 7.35, 38.88], [-2.22, 3.43, 38.38], [-6.04, 6.69, 38.27], [-2.16, 4.37, 37.67], [-6.85, 6.06, 37.66], [-1.61, 5.19, 36.3], [-7.38, 5.23, 36.3], [-2.58, 7.93, 36.3], [1.26, 5.21, 36.31], [-2.96, 9.06, 36.31], [-2.18, 6.79, 36.3], [2.46, 5.34, 36.29], [0.07, 5.09, 36.31], [-6.83, 6.04, 34.95], [-2.14, 4.37, 34.94], [-6.42, 6.56, 33.95], [-2.58, 3.85, 33.94], [-6.0, 7.09, 32.95], [-3.02, 3.34, 32.94], [-5.45, 7.91, 31.59], [-3.54, 2.51, 31.59], [1.26, 5.21, 31.59], [-2.57, 7.92, 31.59], [0.88, 6.35, 31.6], [1.65, 4.08, 31.58], [-1.38, 8.05, 31.58], [-3.77, 7.81, 31.6], [-2.92, 3.22, 30.2], [-6.05, 7.13, 30.21], [-2.53, 4.13, 29.52], [0.71, 1.32, 29.53], [-2.08, 5.03, 28.85], [-0.21, 0.94, 28.83], [-2.17, 5.87, 27.4], [3.58, 5.36, 27.46], [-3.16, 8.33, 27.76], [0.71, 5.61, 26.82], [-4.06, 9.13, 27.86], [-2.24, 7.54, 27.69], [1.94, 5.6, 26.83], [-0.52, 5.62, 26.75], [-3.8, 5.51, 26.75], [-5.04, 5.55, 26.78], [-6.27, 5.59, 26.76]], "relaxed_positions_A": [[-1.92, 8.14, 6.8], [-3.83, 9.43, 6.62], [-3.83, 6.85, 6.61], [-3.84, 5.43, 8.47], [-1.92, 6.78, 8.57], [-5.75, 4.08, 8.57], [-1.92, 8.14, 10.49], [-3.84, 9.5, 10.46], [-3.84, 6.78, 10.45], [-3.84, 5.43, 12.38], [-1.92, 6.78, 12.38], [-1.92, 9.5, 12.38], [-1.92, 8.14, 14.3], [-3.84, 9.5, 14.3], [-3.84, 6.78, 14.3], [-3.84, 5.43, 16.22], [-1.92, 6.78, 16.22], [-1.92, 9.5, 16.22], [-1.92, 8.14, 18.14], [-3.84, 9.5, 18.14], [-3.84, 6.78, 18.14], [-3.84, 5.43, 20.03], [-1.92, 6.79, 20.07], [-1.92, 9.49, 20.07], [-1.93, 8.14, 22.06], [-3.84, 9.49, 21.94], [-3.82, 6.79, 21.96], [-3.85, 5.42, 23.75], [-1.95, 6.73, 24.0], [-5.78, 4.13, 23.9], [-5.75, 8.14, 6.8], [0.0, 4.0, 6.62], [0.0, 1.43, 6.61], [-7.67, 5.43, 8.47], [-5.75, 6.78, 8.57], [1.92, 4.08, 8.57], [-5.76, 8.14, 10.49], [0.0, 4.07, 10.46], [0.0, 1.35, 10.45], [0.0, 0.0, 12.38], [-5.76, 6.78, 12.38], [1.92, 4.07, 12.38], [1.92, 2.71, 14.3], [0.0, 4.07, 14.3], [0.0, 1.36, 14.3], [-7.67, 5.43, 16.22], [-5.76, 6.78, 16.22], [1.92, 4.07, 16.22], [-5.76, 8.14, 18.14], [0.0, 4.07, 18.14], [0.0, 1.36, 18.14], [3.84, 5.43, 20.03], [-5.75, 6.79, 20.07], [1.91, 4.07, 20.06], [-5.76, 8.15, 22.04], [-0.01, 4.07, 21.97], [-0.01, 1.37, 21.93], [-3.84, 10.87, 23.7], [-5.76, 6.73, 23.86], [1.93, 4.14, 23.91], [-1.92, 2.71, 6.8], [-3.83, 4.0, 6.62], [0.0, 6.85, 6.61], [0.0, 5.43, 8.47], [1.92, 6.78, 8.57], [-1.92, 4.08, 8.57], [-1.92, 2.71, 10.49], [-3.84, 4.07, 10.46], [0.0, 6.78, 10.45], [0.0, 5.43, 12.38], [-1.92, 1.36, 12.38], [-1.92, 4.07, 12.38], [-1.92, 2.71, 14.3], [-3.84, 4.07, 14.3], [0.0, 6.78, 14.3], [0.0, 5.43, 16.22], [-1.92, 1.36, 16.22], [-1.92, 4.07, 16.22], [-1.92, 2.71, 18.14], [-3.84, 4.07, 18.14], [0.0, 6.78, 18.14], [-0.01, 5.43, 20.04], [-1.93, 1.36, 20.07], [-1.92, 4.07, 20.07], [-1.93, 2.72, 22.05], [-3.84, 4.06, 21.96], [-0.03, 6.79, 21.98], [-0.01, 5.43, 23.77], [1.92, 6.73, 23.88], [-1.93, 4.14, 23.92], [-6.61, 6.47, 43.75], [-6.16, 6.75, 42.69], [-5.69, 7.0, 41.54], [-5.03, 7.95, 40.42], [0.32, 7.39, 39.95], [1.22, 5.03, 40.54], [-2.17, 8.26, 40.33], [0.37, 5.94, 40.72], [1.98, 4.15, 40.39], [-0.96, 8.4, 40.04], [-3.33, 8.22, 40.53], [-2.2, 2.46, 39.07], [-5.2, 7.37, 38.83], [-2.2, 3.46, 38.33], [-6.02, 6.72, 38.23], [-2.14, 4.4, 37.62], [-6.84, 6.09, 37.61], [-1.6, 5.22, 36.26], [-7.36, 5.26, 36.26], [-2.56, 7.95, 36.26], [1.28, 5.23, 36.26], [-2.94, 9.09, 36.27], [-2.17, 6.82, 36.25], [2.47, 5.37, 36.25], [0.08, 5.12, 36.27], [-6.81, 6.07, 34.9], [-2.12, 4.4, 34.89], [-6.4, 6.59, 33.9], [-2.57, 3.88, 33.9], [-5.98, 7.12, 32.91], [-3.0, 3.37, 32.9], [-5.43, 7.94, 31.54], [-3.52, 2.54, 31.54], [1.28, 5.24, 31.54], [-2.56, 7.95, 31.55], [0.9, 6.38, 31.56], [1.67, 4.11, 31.54], [-1.36, 8.08, 31.53], [-3.75, 7.83, 31.55], [-2.92, 3.27, 30.16], [-6.02, 7.16, 30.16], [-2.55, 4.06, 29.33], [0.74, 1.33, 29.51], [-2.1, 4.82, 28.51], [-0.19, 0.92, 28.84], [-2.15, 5.84, 27.18], [3.61, 5.36, 27.46], [-3.11, 8.29, 27.72], [0.76, 5.63, 26.75], [-3.99, 9.13, 27.85], [-2.23, 7.47, 27.66], [1.98, 5.6, 26.84], [-0.46, 5.65, 26.56], [-3.83, 5.57, 26.49], [-5.06, 5.6, 26.64], [-6.29, 5.63, 26.7]], "largest_force_eV_per_A": 0.053}, "notes_on_the_results": {"warnings": ["Alone, the slab of SiC₂N₄ has states deep in its gap, as a face that isn't fully reconstructed does. Its bare levels, the dipole and the work may therefore be far from a real surface's, and so may the line-up where the crystals hardly bond.", "The joined cell has rearranged, moving an atom of N in SiC₂N₄ by 3.8 Å, and another search could end elsewhere.", "Alone, the slab of SiC₂N₄ has rearranged, moving an atom of N by 4.0 Å, much as in the joined cell. Its bare levels are that slab's, and the work is measured against it.", "In the joined cell, through much of the slab of SiC₂N₄, some distances between neighbours have changed by about 0.8 Å beyond any strain, so it may no longer have the structure that is named.", "The comparison with measurements had each search's own bare slabs and joined cell, so it doesn't test a work that is found this way."], "why_null": "Values of bare_ionisation_energy_eV, bare_electron_affinity_eV, valence_offset_eV, conduction_offset_eV, work_of_separation_J_per_m2, interface_dipole_eV and alignment that aren't known to be sound are left out."}, "run_times": ["structure search with the learned potential PET-MAD and D3 (146 atoms): 720 s on 16 vCPUs (Intel Xeon).", "r²SCAN+rVV10 potentials and edges of a bulk crystal in our DFT code, 2 runs (3 to 14 atoms): 5 to 9 s each on 16 vCPUs (AMD EPYC, Intel Xeon).", "HSE06 band edges of a bulk crystal in our DFT code, 2 runs (3 to 14 atoms): 5 to 7 s each on 16 vCPUs (AMD EPYC, Intel Xeon).", "r²SCAN+rVV10 relaxation of a slab in our DFT code, 4 runs (56 to 146 atoms): 68 to 1,431 s each on 16 vCPUs (AMD EPYC, Intel Xeon).", "r²SCAN+rVV10 single point of a slab in our DFT code, 3 runs (56 to 146 atoms): 42 to 84 s each on 16 vCPUs (AMD EPYC, Intel Xeon).", "r²SCAN+rVV10 single point of a slab in our DFT code, 2 runs (146 atoms): 97 to 116 s each on 16 vCPUs (AMD EPYC, Intel Xeon).", "r²SCAN+rVV10 single point of a slab in our DFT code, 2 runs (56 to 90 atoms): 56 to 65 s each on 8 vCPUs (AMD EPYC, Intel Xeon).", "potentials and band edges of a bulk crystal in our DFT code, in r²SCAN+rVV10, 2 runs (3 to 14 atoms): 6 to 7 s each on 16 vCPUs (AMD EPYC).", "search of a film's placings with the learned potential PET-MAD and D3 (146 atoms): 109 s on 16 vCPUs (AMD EPYC).", "r²SCAN+rVV10 relaxation of a slab in our DFT code (146 atoms): 148 s on 32 vCPUs (Intel Xeon).", "HSE06 band edges of CaF₂, at listed points and over the zone, in our DFT code (3 atoms): 7 s on 16 vCPUs (AMD EPYC).", "HSE06 band edges of SiC₂N₄, at listed points and over the zone, in our DFT code (14 atoms): 13 s on 16 vCPUs (AMD EPYC)."]}